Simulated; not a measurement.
{"formula": "Ba7Pt(BO3)6", "space_group": "R-3", "property": "Bader charges", "method": {"name": "r²SCAN, with Bader's analysis of the density", "program": "our DFT code", "known_error": "In our tests on over 100 crystals, our DFT code's and VASP's mean charges of an element differed by 0.01 e in the median, and by about 0.3 e at most, in perchlorates, where our DFT code's match a calculation with all the electrons."}, "notes": ["Sites are numbered by element in the order of the structure's list, and are given only where an element's atoms differ by 0.05 e or more.", "A Bader charge is not an oxidation state: in a salt it's usually smaller, and in an alloy it also counts how the atoms share the space.", "Our own script averages the atoms' charges, and gives any maximum of the density on a bond between two like atoms of a non-metal or metalloid to those atoms.", "The values leave out spin–orbit coupling.", "The remaining notes are on the crystal's structure and ground state.", "In our tests on compounds of Rh, Ir, Pd, Pt or Au with oxygen or a halogen, the gap in r²SCAN was typically 30 to 50% narrower than HSE06's, which may itself be too wide.", "With spin–orbit coupling a gap in r²SCAN is usually too narrow, so it needn't be nearer the real one than the gap without."], "values": {"mean_charges_e": {"Ba": 1.63, "Pt": 1.63, "B": 2.39, "O": -1.52}, "charges_of_unlike_sites_e": {"O1": -1.59, "O2": -1.37, "O3": -1.6}, "mean_basin_volumes_Å3": {"Ba": 24.0, "Pt": 13.3, "B": 1.7, "O": 15.5}}, "structure": {"cell": {"a": 13.09, "c": 9.503}, "sites": [["Ba", "3a", 0, 0, 0], ["Ba", "18f", 0.0347, 0.4668, 0.2995], ["Pt", "3b", 0, 0, 0.5], ["B", "18f", 0.0561, 0.1879, 0.2555], ["O", "18f", 0.0092, 0.2536, 0.2048], ["O", "18f", 0.0261, 0.1481, 0.3964], ["O", "18f", 0.0346, 0.8668, 0.1809]], "relaxed_in": "r²SCAN", "starting_structure": "a guess, made by putting other elements into another crystal's structure, and relaxing or resizing it with learned potentials"}, "ground_state": {"method": "r²SCAN", "program": "our DFT code", "energy_above_hull_meV_per_atom": 0, "magnetic_order": "none"}, "run_times": {"this_property": ["Our DFT code, r²SCAN single point with Bader charges (32 atoms, 100 k-points): 18 s on 16 vCPUs (AMD EPYC)."]}}